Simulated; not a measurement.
{"formula": "TiP2Se6", "space_group": "Fdd2", "property": "effective masses", "method": {"name": "r²SCAN+rVV10 without spin–orbit coupling or phonons, as the bare bands' conductivity masses, averaged over each edge's carriers at 300 K", "program": "The DFT code and BoltzTraP2 26.3.1", "known_error": "In our tests against HSE06 with spin–orbit coupling, r²SCAN's mean masses were 8% off for the electrons of 12 semiconductors and 13% off for the holes of nine, which were mostly too light."}, "notes": ["A carrier's mass is the harmonic mean over directions.", "The distance to the next band is the least at one k-point, among the states within 0.1 eV of the edge.", "Coordinates of k are in the reciprocal axes of the conventional cell.", "The remaining notes are on the crystal's structure and ground state.", "The gap in r²SCAN+rVV10 is typically 20 to 30% too narrow, by our tests."], "structure": {"cell": {"a": 7.927, "b": 11.412, "c": 22.204}, "sites": [["Ti", "8a", 0, 0, 0], ["P", "16b", 0.1085, 0.061, 0.1625], ["Se", "16b", 0.0056, 0.2373, 0.1738], ["Se", "16b", 0.016, 0.2245, 0.9904], ["Se", "16b", 0.0124, 0.2713, 0.3274]], "relaxed_in": "r²SCAN+rVV10", "starting_structure": "a guess, made by putting other elements into another crystal's structure, and relaxing or resizing it with learned potentials"}, "values": {"electron_mass_mₑ": 3.0, "electron_masses_by_direction_mₑ": {"along c": 1.5, "along b": 4.9, "along a": 7.3}, "electron_density_of_states_mass_mₑ": 5.1, "effective_density_of_conduction_states_at_300_K_per_cm3": 2.9e+20, "conduction_bottom_at": "near k = (0.57, 0, 0)", "distance_to_the_next_conduction_band_eV": 0.0, "hole_mass_mₑ": 1.7, "hole_masses_by_direction_mₑ": {"along c": 1.1, "along b": 2.4, "along a": 2.6}, "hole_density_of_states_mass_mₑ": 4.0, "effective_density_of_valence_states_at_300_K_per_cm3": 2e+20, "valence_top_at": "near k = (0.44, 0.27, 0)", "distance_to_the_next_valence_band_eV": 0.17}, "ground_state": {"method": "r²SCAN+rVV10", "program": "dft", "energy_above_hull_meV_per_atom": 0, "magnetic_order": "none"}, "run_times": {"this_property": ["r²SCAN+rVV10 single point with band energies, 5 runs (18 atoms, 25 k-points): from 15 s (bands at 30 k-points) to 1.8 min (bands at 320 k-points) on 16 vCPUs, summing to 5.5 min.", "r²SCAN+rVV10 single point with band energies (18 atoms, 25 k-points, bands at 2 k-points): 22 s on 4 vCPUs (AMD EPYC).", "BoltzTraP2, band interpolation and Boltzmann transport (18 atoms, 10 bands, 447 irreducible k-points): 4 s on 4 vCPUs (Intel Xeon).", "Together these used 90 vCPU-minutes."]}}